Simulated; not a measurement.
{"material": "Fm-3m ZrN(100) on Ia-3 Sc₂O₃(100)", "family": "metals on semiconductors and insulators", "design": {"substrate": "Sc2O3", "film": "ZrN", "fit": 1}, "method": "One abrupt interface between two stoichiometric slabs in vacuum, at 0 K, with the film strained to the substrate. Indices are on the axes of each space group's standard setting. Each crystal was relaxed beforehand in r²SCAN+rVV10 in VASP. The learned potential PET-MAD ranked its faces and endings, and with D3 chose the arrangement, and but for magnetic metals and some other magnets set the film's thinning and inner displacements and each slab's far face, which DFT holds as they are. r²SCAN+rVV10 in our DFT code (PAW, 480 eV, dipole correction) relaxed up to 6 Å on each side of the interface, and the same atoms of each slab alone, for up to three pairs of endings. The values are those of the pair with the highest work of separation less the cost of its two cuts, which is the potential's less what the bare slabs gain in DFT. Band edges are those of the unstrained bulk crystals in HSE06, plus any spin–orbit shift from r²SCAN in VASP, lined up by the atoms' potentials in each slab's middle, and followed to the interface along any field there.", "check_against_measurements": {"summary": "The barriers were compared with published measurements on 249 pairs, whatever face was measured and with a pair's two barriers related by its measured gap, and were 0.45 eV off for electrons and 0.53 for holes (root mean square), with the largest misses on wide gaps. Their differences between two substrates under one metal beat predicting none, though for electrons only narrowly without the gaps of over 5 eV, but those between two metals on one substrate didn't: they were 0.44 eV off against 0.38, though 70% of those measured at 0.2 eV or more had the right sign. The works were compared with those of 62 pairs, mostly from liquid drops on ceramics or glass and then raised by 28% (the median by which the solid metals' calculated surface energies exceed their liquids' measured surface tensions), and were 0.76 J/m² too high on average, most of all on nitrides, SiC and diamond, and their differences were worse than predicting none (1.04 against 0.54 J/m²). The dipole is unchecked. Where two metals' barriers were calculated to differ by 0.65 eV or more, the measured difference was typically a third of that, so a ranking of metals is the calculation's, and may not hold in real contacts. The 25 electron barriers that were calculated at 0.6 eV or less, with 1.5 eV or more for holes, were 0.5 eV too low on average. About a fifth of the library was added after this comparison: most of its magnets, ordered alloys and semimetals, every crystal of over 24 atoms, and those with Pr, Nd or a noble gas. Eleven electron barriers with those metals, seven of them Cr's, were then 0.77 eV off, or 0.43 without Cr on BN, which was 2.2 eV too low. Three more were stopped unfinished.", "properties": {"electron barrier": {"bar": "missed, with an error in a change of substrate of 0.63 eV, against a bar of 0.40 and 1.31 for predicting no change", "least_change_taken_as_resolved": "0.65 eV"}, "hole barrier": {"bar": "missed, with an error in a change of substrate of 0.80 eV, against a bar of 0.40 and 1.71 for predicting no change", "least_change_taken_as_resolved": "0.8 eV"}}, "failed": {"a barrier's change between two metals on one substrate": "an error of 0.44 eV, against a bar of 0.40 and 0.38 for predicting no change", "work of separation": "an error in a change of 1.04 J/m², against a bar of 0.45 and 0.54 for predicting no change"}}, "known_limit": "Against measurements of liquid metals on crystals with a gap, this method's works of separation did worse than predicting no change. They are those of ideal, clean faces, and can be many times the measured ones, above all on diamond, SiC and nitrides.", "warnings": ["Only those faces of Sc₂O₃ that have small cells were tried, so it may have one of lower energy.", "Nothing tests how far the two crystals would react in time, or whether this interface could be grown. Other faces, endings or oxygen contents can give very different values."], "caution": "Some of these results are doubtful; see the notes after them.", "substrate": {"formula": "Sc2O3", "space_group": "Ia-3", "lattice_lengths_A": [9.841, 9.841, 9.841], "face": "(100)", "cells_in_the_ending": 1, "outer_planes_before_relaxing": "O₂, Sc₂ at 1.2 Å, Sc₂ at 1.5 Å, O₆ at 2.3 Å (the cut goes through a plane of O₈, and leaves it partly filled, with O₂)", "on_the_relaxed_bare_face": "each element's outermost atom lies at a depth of 0.0 Å for O and 1.1 Å for Sc", "hse06_gap_eV": 5.69, "r2scan_rvv10_gap_without_spin_orbit_coupling_eV": 4.42, "spin_orbit_coupling_included": false, "bare_ionisation_energy_eV": 7.9, "bare_electron_affinity_eV": 2.22}, "film": {"formula": "ZrN", "space_group": "Fm-3m", "lattice_lengths_A": [4.58, 4.58, 4.58], "face": "(100)", "cells_in_the_ending": 1, "outer_planes_before_relaxing": "ZrN, ZrN at 2.3 Å", "on_the_relaxed_bare_face": "each element's outermost atom lies at a depth of 0.0 Å for N and 0.2 Å for Zr", "note": "The lattice lengths are the unstrained crystal's, and the bare levels the strained film's.", "bare_work_function_eV": 2.17}, "fit": "9 cells of ZrN(100) on 1 of Sc₂O₃(100), with [01-1] along [001], in 96.9 Å² and 268 atoms; the film is strained by +1.3% and +1.3% in the plane and −0.2% along its normal", "values": {"electron_barrier_eV": 1.42, "hole_barrier_eV": 4.26, "work_of_separation_J_per_m2": 1.02, "shortest_distance_across_A": 2.0, "interface_dipole_eV": -1.47}, "standard_errors": {}, "definitions": {"electron_barrier_eV": "The substrate's conduction edge less the Fermi level.", "hole_barrier_eV": "The Fermi level less the substrate's valence edge.", "work_of_separation_J_per_m2": "The energy to part the interface into two relaxed slabs, with the film still strained.", "shortest_distance_across_A": "The shortest distance between an atom of the substrate and one of the film.", "interface_dipole_eV": "How far joining raises the film's levels against the substrate's, from where a common vacuum level puts them."}, "search": ["the learned potential PET-MAD, with D3's dispersion, relaxed 32 placings of 2 pairs of endings, and has a work of separation of 1.16 J/m² for this one", "Sc₂O₃ ends, before relaxing and in one cell of its face, in O₂, Sc₂ at 1.2 Å, Sc₂ at 1.5 Å, O₆ at 2.3 Å (the cut goes through a plane of O₈, and leaves it partly filled, with O₂)", "ZrN ends, before relaxing and in one cell of its face, in ZrN, ZrN at 2.3 Å"], "other_endings": ["in the same DFT with Sc₂O₃ ending in O, Sc₂ at 1.2 Å, Sc₂ at 1.5 Å, O₇ at 2.3 Å (the cut goes through a plane of O₈, and leaves it partly filled, with O), which ranks 0.09 J/m² behind: electron barrier 1.35 eV, hole barrier 4.33 eV, dipole +0.28 eV and work of separation 1.04 J/m², with a bare ionisation energy of 6.22 eV for Sc₂O₃ and Zr–O nearest across (its joined cell's furthest atom, of O, moved 0.91 Å; less sure, for a field in a slab)"], "bonding": "shortest distance across 2.00 Å (Zr–O, the film's atom first); contacts within 1.17 times their covalent radii and 0.7 Å of both atoms' shortest: Zr–O 2.1 per nm² at 2.00 Å, Zr–Sc 4.1 per nm² at 3.60–3.80 Å", "structure": {"cell_A": [[9.841, 0.0, 0.0], [0.0, 9.841, 0.0], [0.0, 0.0, 48.0]], "symbols": "O O Sc Sc Sc Sc O O O O O O O O O O Sc Sc Sc Sc Sc Sc Sc Sc O O O O O O O O O O O O Sc Sc Sc Sc Sc Sc Sc Sc O O O O O O O O O O O O Sc Sc Sc Sc Sc Sc Sc Sc O O O O O O O O O O O O Sc Sc Sc Sc Sc Sc Sc Sc O O O O O O O O O O O O Sc Sc Sc Sc Sc Sc Sc Sc O O O O O O O O O O O O Sc Sc Sc Sc Sc Sc Sc Sc O O O O O O O O O O O O Sc Sc Sc Sc Sc Sc Sc Sc O O O O O O O O O O Sc Sc Sc Sc O O Zr N Zr N Zr N Zr N Zr N Zr N Zr N Zr N Zr N Zr N Zr N Zr N Zr N Zr N Zr N Zr N Zr N Zr N Zr N Zr N Zr N Zr N Zr N Zr N Zr N Zr N Zr N Zr N Zr N Zr N Zr N Zr N Zr N Zr N Zr N Zr N Zr N Zr N Zr N Zr N Zr N Zr N Zr N Zr N Zr N Zr N Zr N Zr N Zr N Zr N Zr N Zr N Zr N Zr N", "substrate_atoms": 160, "positions_from_the_learned_potential_A": [[8.49, 6.12, 6.52], [6.27, 3.73, 6.52], [5.44, 2.52, 7.68], [9.33, 7.32, 7.69], [2.46, 0.0, 8.09], [7.38, 4.93, 7.64], [1.29, 8.14, 8.37], [8.74, 3.51, 8.68], [6.02, 6.34, 8.68], [3.63, 1.71, 8.37], [8.37, 8.75, 8.67], [6.4, 1.09, 8.67], [6.05, 3.67, 9.19], [1.22, 0.99, 9.18], [8.71, 6.17, 9.19], [3.7, 8.85, 9.18], [7.26, 7.45, 9.85], [7.51, 2.39, 9.85], [2.5, 2.33, 10.04], [2.43, 7.51, 10.05], [5.04, 0.36, 9.95], [9.57, 4.61, 10.07], [9.73, 9.48, 9.95], [5.19, 5.23, 10.07], [8.82, 1.15, 10.93], [3.82, 3.74, 10.87], [5.95, 8.69, 10.93], [1.11, 6.1, 10.87], [3.43, 1.07, 11.25], [1.5, 8.77, 11.25], [6.5, 6.04, 11.33], [8.26, 3.8, 11.33], [3.78, 6.43, 11.18], [6.12, 1.5, 11.38], [8.65, 8.34, 11.38], [1.14, 3.41, 11.18], [2.46, 4.92, 12.0], [7.38, 9.84, 12.08], [9.48, 2.45, 12.41], [0.32, 7.38, 12.41], [5.28, 7.4, 12.41], [4.6, 2.46, 12.41], [7.38, 4.92, 12.81], [2.46, 0.0, 12.78], [6.09, 3.4, 13.47], [3.75, 8.32, 13.47], [1.17, 1.52, 13.47], [8.67, 6.44, 13.47], [6.44, 8.78, 13.58], [8.32, 1.07, 13.58], [3.4, 3.85, 13.58], [1.52, 5.99, 13.58], [1.07, 8.67, 13.93], [5.99, 6.09, 13.93], [3.85, 1.17, 13.93], [8.78, 3.75, 13.93], [2.46, 2.46, 14.87], [2.46, 7.38, 14.87], [7.38, 7.38, 14.87], [7.38, 2.46, 14.87], [0.0, 5.27, 14.87], [4.92, 9.49, 14.87], [4.92, 4.57, 14.87], [0.0, 0.35, 14.87], [3.85, 6.09, 15.81], [8.78, 8.67, 15.81], [1.07, 3.75, 15.81], [5.99, 1.17, 15.81], [8.32, 5.99, 16.16], [6.44, 3.85, 16.16], [1.52, 1.07, 16.16], [3.4, 8.78, 16.16], [8.67, 1.52, 16.26], [1.17, 6.44, 16.26], [3.75, 3.4, 16.26], [6.09, 8.32, 16.26], [7.38, 0.0, 16.98], [2.46, 4.92, 16.98], [4.57, 7.38, 17.33], [5.27, 2.46, 17.33], [0.35, 2.46, 17.33], [9.49, 7.38, 17.33], [2.46, 0.0, 17.68], [7.38, 4.92, 17.68], [1.17, 8.32, 18.39], [8.67, 3.4, 18.39], [6.09, 6.44, 18.39], [3.75, 1.52, 18.39], [1.52, 3.85, 18.5], [3.4, 5.99, 18.5], [8.32, 8.78, 18.5], [6.44, 1.07, 18.5], [5.99, 3.75, 18.85], [1.07, 1.17, 18.85], [8.78, 6.09, 18.85], [3.85, 8.67, 18.85], [7.38, 7.38, 19.79], [7.38, 2.46, 19.79], [2.46, 2.46, 19.79], [2.46, 7.38, 19.79], [4.92, 0.35, 19.79], [0.0, 4.57, 19.79], [0.0, 9.49, 19.79], [4.92, 5.27, 19.79], [8.78, 1.17, 20.73], [3.85, 3.75, 20.73], [5.99, 8.67, 20.73], [1.07, 6.09, 20.73], [3.4, 1.07, 21.08], [1.52, 8.78, 21.08], [6.44, 5.99, 21.08], [8.32, 3.85, 21.08], [3.75, 6.44, 21.18], [6.09, 1.52, 21.18], [8.67, 8.32, 21.18], [1.17, 3.4, 21.18], [2.46, 4.92, 21.8], [7.38, 9.84, 21.86], [9.52, 2.45, 22.22], [0.35, 7.39, 22.21], [5.24, 7.39, 22.22], [4.57, 2.45, 22.21], [7.38, 4.92, 22.62], [2.46, 0.0, 22.56], [6.07, 3.42, 23.48], [3.72, 8.34, 23.31], [1.2, 1.5, 23.31], [8.69, 6.42, 23.48], [6.41, 8.79, 23.41], [8.35, 1.05, 23.41], [3.34, 3.82, 23.32], [1.58, 6.02, 23.32], [1.01, 8.68, 23.73], [6.01, 6.12, 23.77], [3.9, 1.16, 23.73], [8.74, 3.72, 23.77], [2.59, 2.4, 24.74], [2.34, 7.45, 24.73], [7.33, 7.53, 24.61], [7.43, 2.31, 24.61], [0.22, 5.19, 24.52], [4.85, 9.51, 24.71], [4.7, 4.65, 24.52], [0.07, 0.33, 24.71], [3.83, 6.2, 25.57], [8.6, 8.82, 25.55], [1.09, 3.65, 25.57], [6.17, 1.02, 25.55], [1.53, 1.04, 25.99], [3.38, 8.81, 25.98], [8.67, 1.66, 26.23], [1.06, 6.31, 25.9], [3.85, 3.54, 25.9], [6.09, 8.18, 26.23], [7.38, 9.83, 26.67], [2.46, 4.93, 26.64], [4.29, 7.53, 27.05], [0.62, 2.32, 27.05], [1.98, 3.48, 28.01], [2.93, 6.38, 28.01], [7.38, 4.94, 41.29], [9.02, 6.58, 41.48], [5.74, 6.58, 39.11], [7.38, 4.94, 39.15], [7.38, 4.94, 36.85], [5.74, 3.3, 36.85], [5.74, 6.58, 34.56], [7.38, 4.94, 34.56], [7.37, 4.93, 32.3], [5.73, 6.57, 32.27], [5.78, 6.56, 30.14], [7.38, 4.94, 29.94], [0.82, 4.94, 41.29], [2.46, 6.58, 41.48], [9.02, 6.58, 39.11], [0.82, 4.94, 39.15], [0.81, 4.94, 36.85], [9.02, 3.3, 36.85], [9.02, 6.58, 34.56], [0.81, 4.94, 34.56], [0.84, 4.94, 32.3], [9.03, 6.58, 32.26], [9.01, 6.59, 30.12], [0.77, 5.0, 30.08], [4.1, 4.94, 41.29], [5.74, 6.58, 41.48], [2.45, 6.58, 39.11], [4.1, 4.94, 39.15], [4.09, 4.94, 36.85], [2.45, 3.3, 36.85], [2.45, 6.58, 34.56], [4.09, 4.94, 34.56], [4.07, 4.93, 32.3], [2.46, 6.57, 32.25], [2.43, 6.59, 29.91], [4.15, 4.87, 30.08], [7.38, 1.66, 41.29], [9.02, 3.3, 41.48], [5.74, 3.3, 39.11], [7.38, 1.66, 39.15], [7.38, 1.66, 36.85], [5.74, 0.02, 36.85], [5.74, 3.3, 34.56], [7.38, 1.66, 34.56], [7.38, 1.64, 32.28], [5.73, 3.29, 32.26], [5.74, 3.28, 30.12], [7.37, 1.67, 29.91], [0.82, 1.66, 41.29], [2.46, 3.3, 41.48], [9.02, 3.3, 39.11], [0.82, 1.66, 39.15], [0.81, 1.66, 36.85], [9.02, 0.02, 36.85], [9.02, 3.3, 34.56], [0.81, 1.66, 34.56], [0.82, 1.66, 32.26], [9.02, 3.3, 32.27], [8.97, 3.31, 30.14], [0.78, 1.64, 29.86], [4.1, 1.66, 41.29], [5.74, 3.3, 41.48], [2.45, 3.3, 39.11], [4.1, 1.66, 39.15], [4.09, 1.66, 36.85], [2.45, 0.02, 36.85], [2.45, 3.3, 34.56], [4.09, 1.66, 34.56], [4.08, 1.65, 32.29], [2.45, 3.3, 32.25], [2.47, 3.28, 29.91], [4.09, 1.67, 29.96], [7.38, 8.22, 41.29], [9.02, 0.02, 41.48], [5.74, 0.02, 39.11], [7.38, 8.22, 39.15], [7.38, 8.22, 36.85], [5.74, 6.58, 36.85], [5.74, 0.02, 34.56], [7.38, 8.22, 34.56], [7.37, 8.23, 32.28], [5.73, 0.02, 32.24], [5.75, 0.02, 30.09], [7.39, 8.2, 29.9], [0.82, 8.22, 41.29], [2.46, 0.02, 41.48], [9.02, 0.02, 39.11], [0.82, 8.22, 39.15], [0.81, 8.22, 36.85], [9.02, 6.58, 36.85], [9.02, 0.02, 34.56], [0.81, 8.22, 34.56], [0.83, 8.22, 32.29], [9.02, 0.01, 32.24], [9.0, 0.01, 30.09], [0.82, 8.2, 29.96], [4.1, 8.22, 41.29], [5.74, 0.02, 41.48], [2.45, 0.02, 39.11], [4.1, 8.22, 39.15], [4.09, 8.22, 36.85], [2.45, 6.58, 36.85], [2.45, 0.02, 34.56], [4.09, 8.22, 34.56], [4.09, 8.21, 32.27], [2.46, 0.01, 32.24], [2.45, 0.02, 30.07], [4.13, 8.23, 29.86]], "relaxed_positions_A": [[8.49, 6.12, 6.52], [6.27, 3.73, 6.52], [5.44, 2.52, 7.68], [9.33, 7.32, 7.69], [2.46, 0.0, 8.09], [7.38, 4.93, 7.64], [1.29, 8.14, 8.37], [8.74, 3.51, 8.68], [6.02, 6.34, 8.68], [3.63, 1.71, 8.37], [8.37, 8.75, 8.67], [6.4, 1.09, 8.67], [6.05, 3.67, 9.19], [1.22, 0.99, 9.18], [8.71, 6.17, 9.19], [3.7, 8.85, 9.18], [7.26, 7.45, 9.85], [7.51, 2.39, 9.85], [2.5, 2.33, 10.04], [2.43, 7.51, 10.05], [5.04, 0.36, 9.95], [9.57, 4.61, 10.07], [9.73, 9.48, 9.95], [5.19, 5.23, 10.07], [8.82, 1.15, 10.93], [3.82, 3.74, 10.87], [5.95, 8.69, 10.93], [1.11, 6.1, 10.87], [3.43, 1.07, 11.25], [1.5, 8.77, 11.25], [6.5, 6.04, 11.33], [8.26, 3.8, 11.33], [3.78, 6.43, 11.18], [6.12, 1.5, 11.38], [8.65, 8.34, 11.38], [1.14, 3.41, 11.18], [2.46, 4.92, 12.0], [7.38, 9.84, 12.08], [9.48, 2.45, 12.41], [0.32, 7.38, 12.41], [5.28, 7.4, 12.41], [4.6, 2.46, 12.41], [7.38, 4.92, 12.81], [2.46, 0.0, 12.78], [6.09, 3.4, 13.47], [3.75, 8.32, 13.47], [1.17, 1.52, 13.47], [8.67, 6.44, 13.47], [6.44, 8.78, 13.58], [8.32, 1.07, 13.58], [3.4, 3.85, 13.58], [1.52, 5.99, 13.58], [1.07, 8.67, 13.93], [5.99, 6.09, 13.93], [3.85, 1.17, 13.93], [8.78, 3.75, 13.93], [2.46, 2.46, 14.87], [2.46, 7.38, 14.87], [7.38, 7.38, 14.87], [7.38, 2.46, 14.87], [0.0, 5.27, 14.87], [4.92, 9.49, 14.87], [4.92, 4.57, 14.87], [0.0, 0.35, 14.87], [3.85, 6.09, 15.81], [8.78, 8.67, 15.81], [1.07, 3.75, 15.81], [5.99, 1.17, 15.81], [8.32, 5.99, 16.16], [6.44, 3.85, 16.16], [1.52, 1.07, 16.16], [3.4, 8.78, 16.16], [8.67, 1.52, 16.26], [1.17, 6.44, 16.26], [3.75, 3.4, 16.26], [6.09, 8.32, 16.26], [7.38, 0.0, 16.98], [2.46, 4.92, 16.98], [4.57, 7.38, 17.33], [5.27, 2.46, 17.33], [0.35, 2.46, 17.33], [9.49, 7.38, 17.33], [2.46, 0.0, 17.68], [7.38, 4.92, 17.68], [1.17, 8.32, 18.39], [8.67, 3.4, 18.39], [6.09, 6.44, 18.39], [3.75, 1.52, 18.39], [1.52, 3.85, 18.5], [3.4, 5.99, 18.5], [8.32, 8.78, 18.5], [6.44, 1.07, 18.5], [5.99, 3.75, 18.85], [1.07, 1.17, 18.85], [8.78, 6.09, 18.85], [3.85, 8.67, 18.85], [7.38, 7.38, 19.79], [7.38, 2.46, 19.79], [2.46, 2.46, 19.79], [2.46, 7.38, 19.79], [4.92, 0.35, 19.79], [0.0, 4.57, 19.79], [0.0, 9.49, 19.79], [4.92, 5.27, 19.79], [8.78, 1.17, 20.73], [3.85, 3.75, 20.73], [5.99, 8.67, 20.73], [1.07, 6.09, 20.73], [3.4, 1.07, 21.08], [1.52, 8.78, 21.08], [6.44, 5.99, 21.08], [8.32, 3.85, 21.08], [3.75, 6.44, 21.18], [6.09, 1.52, 21.18], [8.67, 8.32, 21.18], [1.17, 3.4, 21.18], [2.46, 4.92, 21.84], [7.38, 9.84, 21.88], [9.52, 2.45, 22.25], [0.35, 7.39, 22.25], [5.24, 7.39, 22.25], [4.57, 2.45, 22.25], [7.38, 4.92, 22.65], [2.46, 0.0, 22.59], [6.07, 3.42, 23.46], [3.73, 8.34, 23.31], [1.19, 1.51, 23.31], [8.69, 6.42, 23.46], [6.42, 8.79, 23.4], [8.34, 1.06, 23.4], [3.35, 3.83, 23.33], [1.57, 6.01, 23.34], [1.03, 8.68, 23.74], [6.0, 6.12, 23.75], [3.89, 1.17, 23.74], [8.76, 3.73, 23.75], [2.57, 2.4, 24.78], [2.35, 7.44, 24.78], [7.32, 7.52, 24.65], [7.44, 2.32, 24.65], [0.2, 5.21, 24.58], [4.87, 9.51, 24.74], [4.72, 4.64, 24.58], [0.05, 0.34, 24.74], [3.83, 6.17, 25.6], [8.61, 8.79, 25.54], [1.08, 3.67, 25.6], [6.15, 1.05, 25.54], [1.52, 1.06, 25.99], [3.39, 8.79, 25.99], [8.7, 1.62, 26.14], [1.1, 6.32, 25.93], [3.82, 3.52, 25.93], [6.06, 8.23, 26.14], [7.38, 9.84, 26.67], [2.46, 4.92, 26.73], [4.34, 7.51, 27.06], [0.58, 2.33, 27.06], [1.97, 3.44, 28.07], [2.95, 6.41, 28.07], [7.38, 4.93, 41.37], [9.02, 6.57, 41.56], [5.74, 6.57, 39.19], [7.38, 4.93, 39.23], [7.38, 4.93, 36.93], [5.74, 3.29, 36.93], [5.74, 6.57, 34.64], [7.38, 4.93, 34.64], [7.38, 4.93, 32.43], [5.74, 6.57, 32.33], [5.8, 6.53, 30.2], [7.38, 4.93, 30.11], [0.82, 4.93, 41.37], [2.46, 6.57, 41.56], [9.02, 6.57, 39.19], [0.82, 4.93, 39.23], [0.82, 4.93, 36.93], [9.02, 3.29, 36.93], [9.02, 6.57, 34.64], [0.82, 4.93, 34.64], [0.87, 4.93, 32.41], [9.02, 6.57, 32.32], [9.03, 6.58, 30.19], [0.78, 4.99, 30.17], [4.1, 4.93, 41.37], [5.74, 6.57, 41.56], [2.46, 6.57, 39.19], [4.1, 4.93, 39.23], [4.1, 4.93, 36.93], [2.46, 3.29, 36.93], [2.46, 6.57, 34.64], [4.1, 4.93, 34.64], [4.05, 4.92, 32.41], [2.47, 6.58, 32.31], [2.45, 6.57, 30.0], [4.14, 4.87, 30.18], [7.38, 1.65, 41.37], [9.02, 3.29, 41.56], [5.74, 3.29, 39.19], [7.38, 1.65, 39.23], [7.38, 1.65, 36.93], [5.74, 0.01, 36.93], [5.74, 3.29, 34.64], [7.38, 1.65, 34.64], [7.38, 1.61, 32.41], [5.73, 3.29, 32.33], [5.74, 3.28, 30.2], [7.36, 1.71, 30.14], [0.82, 1.65, 41.37], [2.46, 3.29, 41.56], [9.02, 3.29, 39.19], [0.82, 1.65, 39.23], [0.82, 1.65, 36.93], [9.02, 0.01, 36.93], [9.02, 3.29, 34.64], [0.82, 1.65, 34.64], [0.81, 1.66, 32.39], [9.02, 3.29, 32.33], [8.96, 3.32, 30.2], [0.8, 1.61, 30.04], [4.1, 1.65, 41.37], [5.74, 3.29, 41.56], [2.46, 3.29, 39.19], [4.1, 1.65, 39.23], [4.1, 1.65, 36.93], [2.46, 0.01, 36.93], [2.46, 3.29, 34.64], [4.1, 1.65, 34.64], [4.09, 1.65, 32.41], [2.45, 3.28, 32.31], [2.47, 3.28, 30.0], [4.1, 1.64, 30.09], [7.38, 8.21, 41.37], [9.02, 0.01, 41.56], [5.74, 0.01, 39.19], [7.38, 8.21, 39.23], [7.38, 8.21, 36.93], [5.74, 6.57, 36.93], [5.74, 0.01, 34.64], [7.38, 8.21, 34.64], [7.38, 8.24, 32.41], [5.73, 0.0, 32.28], [5.76, 0.01, 30.11], [7.4, 8.15, 30.14], [0.82, 8.21, 41.37], [2.46, 0.01, 41.56], [9.02, 0.01, 39.19], [0.82, 8.21, 39.23], [0.82, 8.21, 36.93], [9.02, 6.57, 36.93], [9.02, 0.01, 34.64], [0.82, 8.21, 34.64], [0.83, 8.2, 32.41], [9.03, 0.01, 32.28], [9.0, 0.01, 30.11], [0.82, 8.21, 30.09], [4.1, 8.21, 41.37], [5.74, 0.01, 41.56], [2.46, 0.01, 39.19], [4.1, 8.21, 39.23], [4.1, 8.21, 36.93], [2.46, 6.57, 36.93], [2.46, 0.01, 34.64], [4.1, 8.21, 34.64], [4.1, 8.2, 32.39], [2.46, 0.01, 32.3], [2.46, 0.01, 30.17], [4.12, 8.25, 30.04]], "largest_force_eV_per_A": 0.053}, "notes_on_the_results": {"warnings": ["Sc₂O₃'s bare levels, and so the dipole, are those of its partly filled plane, and may be far from a real surface's. So may the line-up, where the crystals hardly bond."]}, "run_times": ["structure search with the learned potential PET-MAD and D3 (268 atoms): 623 s on 16 vCPUs (AMD EPYC).", "r²SCAN+rVV10 potentials and edges of a bulk crystal in our DFT code (40 atoms): 10 s on 16 vCPUs (Intel Xeon).", "HSE06 band edges of a bulk crystal in our DFT code (40 atoms): 41 s on 60 vCPUs (AMD EPYC).", "r²SCAN+rVV10 relaxation of a slab in our DFT code, 5 runs (108 to 268 atoms): 112 to 1,979 s each on 16 vCPUs (AMD EPYC, Intel Xeon).", "r²SCAN+rVV10 single point of a slab in our DFT code, 2 runs (268 atoms): 323 to 536 s each on 60 vCPUs (AMD EPYC).", "r²SCAN+rVV10 single point of a slab in our DFT code, 3 runs (108 to 160 atoms): 296 to 355 s each on 16 vCPUs (AMD EPYC, Intel Xeon)."]}